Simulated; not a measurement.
{"series": "Thermal ALD from TiBr4 and SiH3N(CH3)2", "what_changes": "the film or its face", "about": "These values are gathered from the members' own records, and the series may have further members that aren't given here. A pair of members is compared in the methods that have both. The methods disagree on it if two put it in opposite orders, each by more than any stated margin, and it's otherwise too close to tell if one is within that margin. Signs are counted likewise. A percentage is null where the mean size is within the margin. Agreement between methods doesn't show that they're right.", "quantities": [{"quantity": "the width of the film's window of self-limited growth up to 400 °C, in K (25 for each temperature in it)", "methods_and_checks": ["Our own mean-field simulations of thermal ALD on one face of the film, every 25 °C from 50 to 650 °C, with rate constants from plane-wave DFT: rev-vdW-DF2's structures and vibrations, and each functional's single points. The model has only the film's own surface and buries free carbon only where a quantity says so, so it can miss the decomposition that ends a real window. It assumes that by-products never return, so that an uphill cycle can run, that a dose of Si or B limits itself, and that just one layer of a compound film can react in a cycle, and mixes freely. It also assumes that H and a co-reactant's own species don't crowd the precursor's, though in DFT's layers they do. Many windows rest on that, so a note gives rev-vdW-DF2's value with shared crowding where it differs. Each cycle has its own list of steps, whose choice can change a carbon-bearing precursor's growth hundreds of times, and decide whether there is any. A full layer can jam, since a step's products need their whole size in it, which can give a false lack of growth. Growth can be very sensitive to those sizes: making one residue 7% smaller cut one cycle's a hundredfold, and giving fragments that differ only in H their own sizes, in place of one, moved some onsets by over 200 K, in several functionals alike. Growth counts as the film's where it's near its composition, the precursor doesn't go on depositing with its residues, and no one foreign solid stays favoured, with over one atom a nm² of its foreign elements on the face, through all the doses (in unlimited growth, the precursor's) of the last cycle, or of most of the last ones where they swing. One usually is after some dose, so a real film may be impure. Growth doesn't count as self-limited where a longer dose of the precursor, or of a co-reactant with Al or Zn, was found to raise the deposit steeply, to several layers. All four functionals put every checked deposition from a halide, a carbonyl or RuO4 too far uphill, by about half of its enthalpy's mean size, so a lack of growth, or etching, may be false even where they agree. This model missed our pass mark against published processes (70% of each outcome right, and temperatures within 50 K, better than guessing their median and 75% in order). So did an earlier version, whose cases guided its changes. It ran at its own doses, on flat faces, and is fitted to no case, but wasn't built blind to any. Growth counted, self-limited or not, at any temperature that the paper tried, unless one foreign solid stayed favoured. The figures are rev-vdW-DF2's. Its new cases are too few for a pass. Of 6 processes that grew the metal, it grew it in 3, but all of those are just old cases with one more dose. In 6 that grew an oxide or a nitride, it grew no metal, but nothing else either. For 7 precursors, its temperatures of decomposition were a mean 219 K from the published ones (42% of the absolute temperature; +162 K with its sign), or 120 K (23%; +40 K) if their carbon can become graphite, against 85 K for guessing their median. Many of the published ones are only upper bounds, and one is disputed. On the old cases, which are no test of the changes, it grew the metal in 19 of the 24 that did (RPBE in 4, and rev-vdW-DF2 in 2 if every adsorbate crowds every other), and wrongly in 3 of the 11 that didn't. It was off by 78 K (16%; +58 K) in 18 lowest reported temperatures of growth, against 47 K for guessing, and by 267 K (50%; +255 K) in 8 of decomposition, or 126 K (24%; +37 K) with graphite, against 86 K. Temperatures outside 50 to 650 °C count as those ends, and without graphite 9 of the 15 precursors didn't decompose below 650 °C. Most of the processes that grew the metal burn the ligands of Ru, Rh or Ir, and none confirms the model's growth from a chloride, or of a silicide or an aluminide. The model also missed our pass mark on published processes for Co, Cu, Ni, Pt, W and four nitrides, with no silicide or aluminide among them. They were listed beforehand, but the model was then changed after runs on closely related cycles, and a few weren't calculated. In rev-vdW-DF2 it grew the metal in 13 of 15 that did (7 if every adsorbate crowds every other, and 4 in RPBE), though two of those were only a Cu precursor's own decomposition. The count stayed at 13 until more of nitrogen's steps were added, which made it 14, but that came after these results had been seen, so the gain is no test. It grew the metal in just 2 of 12 more that had been set aside as poorer tests. It grew a conducting nitride in 2 of 10 that did, and only from 450 °C. Of 28 that gave an oxide, another nitride or nothing, it wrongly grew the conductor in 11 (4 with that crowding), and nothing in 14. With O₂ or O₃ as the only co-reactant, all 12 processes of Co, Cu, Ni and W really gave oxides, but it gave the metal in 7. It was off by a mean 122 K (23% of the absolute temperature; +89 K with its sign) in 11 lowest reported temperatures of growth, most of all on the nitrides, against 79 K for guessing their median. In 11 temperatures of decomposition, many only bounds and none on Cu or Ni, it was off by 264 K (51%; +264 K), or 135 K (26%; +84 K) with graphite, against 66 K. Those figures count as 650 °C the 2 that didn't grow below that, and the 7 that didn't decompose (1 with graphite)."], "members": [{"member": "C49-TiSi₂(021)", "note": "With shared crowding, 75 K. ", "rev-vdW-DF2": 0.0, "r²SCAN+rVV10": 0.0, "optB88-vdW": 0.0, "RPBE": 0.0}, {"member": "C54-TiSi₂(111)", "note": "Near or below the simulated amounts of C* and Si*, DFT's layers rebuild the face or react, so their saturation is unsure, and a real face may go on reacting.", "rev-vdW-DF2": 0.0, "r²SCAN+rVV10": 0.0, "optB88-vdW": 0.0, "RPBE": 0.0}, {"member": "C54-TiSi₂(131)", "note": "Up to 400 °C the film is etched as TiBr3 in only some functionals (400 °C in RPBE), so that may be their error. Near or below the simulated amounts of Si*, DFT's layers rebuild the face or react, so their saturation is unsure, and a real face may go on reacting.", "rev-vdW-DF2": 0.0, "r²SCAN+rVV10": 0.0, "optB88-vdW": 0.0}, {"member": "TiSi(210)", "rev-vdW-DF2": 0.0, "r²SCAN+rVV10": 0.0, "optB88-vdW": 0.0, "RPBE": 0.0}]}]}